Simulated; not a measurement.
{"material": "F-43m InAs(100) on P6₃/mmc YCuO₂(11-22)", "family": "junctions of semiconductors and insulators", "design": {"substrate": "YCuO2", "film": "InAs", "fit": 1}, "method": "One abrupt interface between two stoichiometric slabs in vacuum, at 0 K, with the film strained to the substrate. Indices are on the axes of each space group's standard setting. Each crystal was relaxed beforehand in r²SCAN+rVV10 in VASP. The learned potential PET-MAD ranked its faces and endings, and with D3 chose the arrangement, and but for magnetic metals and some other magnets set the film's thinning and inner displacements and each slab's far face, which DFT holds as they are. r²SCAN+rVV10 in our DFT code (PAW, 480 eV, dipole correction) relaxed up to 6 Å on each side of the interface, and the same atoms of each slab alone, for up to three pairs of endings. The values are those of the pair with the highest work of separation less the cost of its two cuts, which is the potential's less what the bare slabs gain in DFT. Band edges are those of the unstrained bulk crystals in HSE06, plus any spin–orbit shift from r²SCAN in VASP, lined up by the atoms' potentials in each slab's middle, and followed to the interface along any field there.", "check_against_measurements": {"summary": "The valence offsets were compared with published measurements on 103 pairs, whatever face was measured, and the conduction offsets on 40, many of them derived from measured gaps. They were 0.91 and 0.93 eV off (root mean square). Half of the valence offsets were within 0.38 eV, but 19 missed by over 1 eV, and the worst by 3.9 eV. Sorted afterwards, those with a face that is said to be made neutral by a partly filled plane, or with a warning of a field, did no better than predicting no change, and those with a gap of over 6 eV were about 1.2 eV off. The work and the dipole are unchecked. About a fifth of the library was added after this comparison: most of its magnets, ordered alloys and semimetals, every crystal of over 24 atoms, and those with Pr, Nd or a noble gas.", "properties": {"valence offset": {"bar": "missed, with a mean error in a change of 0.92 eV, against a bar of 0.35 and 1.76 for predicting no change", "least_change_taken_as_resolved": "0.95 eV"}, "conduction offset": {"bar": "missed, with a mean error in a change of 0.70 eV, against a bar of 0.35 and 1.42 for predicting no change", "least_change_taken_as_resolved": "0.95 eV"}}}, "known_limit": "Our DFT code often warns that a k-mesh, which is shifted off Γ, lacks the crystal's symmetry. For 107 bulk crystals with that warning, the HSE06 gaps were within 0.1 eV of VASP's. Its effect on the slabs is untested.", "warnings": ["Nothing tests how far the two crystals would react in time, or whether this interface could be grown. Other faces, endings or oxygen contents can give very different values."], "caution": "Some of these results are doubtful; see the notes after them.", "substrate": {"formula": "YCuO2", "space_group": "P6_3/mmc", "lattice_lengths_A": [3.519, 3.519, 11.347], "face": "(11-22)", "cells_in_the_ending": 1, "outer_planes_before_relaxing": "O, Cu at 0.5 Å, O at 1.1 Å, Y₂ at 1.4 Å (the cut goes through a plane of O₂, and leaves it partly filled, with O)", "on_the_relaxed_bare_face": "each element's outermost atom lies at a depth of 0.0 Å for O, 0.2 Å for Cu and 0.4 Å for Y", "hse06_gap_eV": 3.93, "r2scan_rvv10_gap_without_spin_orbit_coupling_eV": 2.94, "spin_orbit_coupling_included": true, "bare_ionisation_energy_eV": 4.78, "bare_electron_affinity_eV": 0.85}, "film": {"formula": "InAs", "space_group": "F-43m", "lattice_lengths_A": [6.088, 6.088, 6.088], "face": "(100)", "cells_in_the_ending": 2, "outer_planes_before_relaxing": "In, As₂ at 1.5 Å", "on_the_relaxed_bare_face": "each element's outermost atom lies at a depth of 0.0 Å for In and 0.2 Å for As", "note": "The lattice lengths are the unstrained crystal's, and the bare levels the strained film's.", "hse06_gap_eV": 0.29, "r2scan_rvv10_gap_without_spin_orbit_coupling_eV": 0.12, "spin_orbit_coupling_included": true, "bare_ionisation_energy_eV": 4.73, "bare_electron_affinity_eV": 4.44}, "fit": "4 cells of InAs(100) on 1 of YCuO₂(11-22), with [010] along [1-100], in 72.4 Å² and 152 atoms; the film is strained by +0.1% and −2.4% in the plane and +1.5% along its normal", "values": {"valence_offset_eV": 1.03, "conduction_offset_eV": -2.61, "work_of_separation_J_per_m2": 0.91, "shortest_distance_across_A": 2.21, "interface_dipole_eV": 0.97, "alignment": "straddling (type I), with the lower conduction edge in InAs and the higher valence edge in InAs"}, "standard_errors": {}, "definitions": {"valence_offset_eV": "The film's valence edge less the substrate's.", "conduction_offset_eV": "The film's conduction edge less the substrate's.", "work_of_separation_J_per_m2": "The energy to part the interface into two relaxed slabs, with the film still strained.", "shortest_distance_across_A": "The shortest distance between an atom of the substrate and one of the film.", "interface_dipole_eV": "How far joining raises the film's levels against the substrate's, from where a common vacuum level puts them."}, "search": ["the learned potential PET-MAD, with D3's dispersion, relaxed 32 placings of 2 pairs of endings, and has a work of separation of 1.01 J/m² for this one", "YCuO₂ ends, before relaxing and in one cell of its face, in O, Cu at 0.5 Å, O at 1.1 Å, Y₂ at 1.4 Å (the cut goes through a plane of O₂, and leaves it partly filled, with O)", "InAs(100) is made neutral by a partly filled outer plane, and ends, before relaxing and in 2 cells of its face, in In, As₂ at 1.5 Å"], "other_endings": ["in the same DFT with InAs ending in As, In₂ at 1.5 Å, which ranks 0.14 J/m² behind: valence offset +0.77 eV, conduction offset −2.87 eV, dipole +1.90 eV and work of separation 1.14 J/m², with a bare ionisation energy of 5.91 eV for InAs and In–O nearest across (its joined cell's furthest atom, of In, moved 0.87 Å; less sure, for states deep in a bare slab's gap and a rearranged bare slab)"], "bonding": "shortest distance across 2.21 Å (In–O, the film's atom first); contacts within 1.17 times their covalent radii and 0.7 Å of both atoms' shortest: In–O 2.8 per nm² at 2.21–2.24 Å, In–Cu 2.8 per nm² at 2.66–2.68 Å, As–Y 5.5 per nm² at 2.99–3.22 Å", "structure": {"cell_A": [[6.095, 0.0, 0.0], [0.0, 11.88, 0.0], [0.0, 0.0, 56.0]], "symbols": "O Cu O Y Y O O Cu Cu O O Y Y O O Cu Cu O O Y Y O O Cu Cu O O Y Y O O Cu Cu O O Y Y O O Cu Cu O O Y Y O O Cu Cu O O Y Y O O Cu Cu O O Y Y O O Cu Cu O O Y Y O O Cu Cu O O Y Y O O Cu Cu O O Y Y O Cu O In As As In In As As In In As As In In As As In In As As In In As As In In As As In In As As In In As As In In As As In In As As In In As As In In As As In In As As In In As As In In As As In", "substrate_atoms": 88, "positions_from_the_learned_potential_A": [[0.98, 6.69, 6.92], [1.13, 8.36, 7.51], [1.17, 10.13, 7.9], [5.94, 5.59, 8.16], [3.04, 11.12, 8.24], [3.96, 6.24, 8.51], [4.91, 0.3, 8.54], [3.88, 7.96, 8.95], [4.95, 2.0, 9.09], [5.04, 3.78, 9.44], [4.03, 9.69, 9.47], [3.1, 4.87, 9.9], [6.09, 10.68, 9.67], [1.0, 5.67, 10.06], [2.05, 11.66, 10.09], [1.04, 7.43, 10.57], [2.1, 1.5, 10.64], [2.07, 3.24, 11.13], [1.02, 9.15, 11.15], [0.02, 4.12, 11.43], [3.04, 10.12, 11.48], [4.11, 5.16, 11.8], [5.08, 11.09, 11.76], [4.09, 6.89, 12.33], [5.07, 0.94, 12.29], [5.08, 2.67, 12.83], [4.06, 8.61, 12.83], [3.05, 3.65, 13.14], [6.09, 9.59, 13.14], [1.02, 4.63, 13.44], [2.03, 10.57, 13.44], [1.02, 6.36, 13.98], [2.03, 0.42, 13.98], [2.03, 2.15, 14.51], [1.02, 8.09, 14.51], [6.09, 3.13, 14.82], [3.05, 9.07, 14.82], [4.06, 4.11, 15.12], [5.08, 10.05, 15.12], [4.06, 5.84, 15.66], [5.08, 11.78, 15.66], [5.08, 1.63, 16.19], [4.06, 7.57, 16.19], [3.05, 2.61, 16.5], [6.09, 8.55, 16.5], [1.02, 3.58, 16.8], [2.03, 9.52, 16.8], [1.02, 5.32, 17.34], [2.03, 11.26, 17.34], [2.03, 1.11, 17.87], [1.02, 7.05, 17.87], [6.09, 2.08, 18.18], [3.05, 8.02, 18.18], [4.06, 3.06, 18.48], [5.08, 9.0, 18.48], [4.06, 4.79, 19.02], [5.08, 10.73, 19.02], [5.08, 0.59, 19.55], [4.06, 6.53, 19.55], [3.05, 1.56, 19.86], [6.09, 7.5, 19.86], [1.03, 2.55, 20.17], [2.04, 8.43, 20.2], [1.02, 4.25, 20.77], [2.04, 10.17, 20.69], [2.04, 0.02, 21.22], [0.97, 5.98, 21.29], [6.09, 1.07, 21.49], [3.05, 6.91, 21.5], [4.02, 1.96, 21.94], [5.06, 7.94, 21.86], [3.97, 3.7, 22.47], [5.1, 9.71, 22.34], [5.14, 11.47, 22.89], [4.04, 5.43, 23.06], [3.02, 0.26, 23.17], [6.07, 6.43, 23.26], [1.11, 1.52, 23.43], [1.99, 7.38, 23.5], [1.19, 3.31, 23.73], [1.83, 9.12, 23.91], [1.68, 10.82, 24.34], [1.14, 4.92, 24.65], [0.11, 0.14, 24.84], [3.06, 6.11, 24.91], [4.85, 7.51, 24.93], [4.24, 9.33, 24.65], [4.2, 11.17, 25.39], [3.06, 6.11, 49.08], [1.29, 10.3, 48.93], [4.84, 7.86, 48.93], [0.01, 6.11, 47.32], [3.06, 9.08, 47.3], [4.59, 10.57, 45.75], [1.54, 7.58, 45.75], [3.06, 0.17, 44.22], [0.02, 9.08, 44.22], [1.54, 10.56, 42.67], [4.59, 7.59, 42.67], [0.02, 0.17, 41.13], [3.06, 9.08, 41.13], [4.59, 10.56, 39.58], [1.54, 7.59, 39.58], [3.06, 6.11, 38.04], [0.02, 9.08, 38.04], [1.54, 10.56, 36.49], [4.59, 7.59, 36.49], [0.02, 0.17, 34.95], [3.06, 9.08, 34.95], [4.59, 10.56, 33.4], [1.54, 7.59, 33.4], [3.06, 6.11, 31.86], [0.02, 9.08, 31.86], [1.48, 10.63, 30.26], [4.58, 7.64, 30.31], [6.06, 6.02, 28.9], [2.95, 9.05, 28.83], [4.49, 10.66, 27.17], [1.81, 7.2, 27.36], [6.01, 8.57, 26.49], [3.06, 0.17, 49.08], [1.29, 4.36, 48.93], [4.84, 1.92, 48.93], [0.01, 0.17, 47.32], [3.06, 3.14, 47.3], [4.59, 4.63, 45.75], [1.54, 1.64, 45.75], [3.06, 6.11, 44.22], [0.02, 3.14, 44.22], [1.54, 4.62, 42.67], [4.59, 1.65, 42.67], [0.02, 6.11, 41.13], [3.06, 3.14, 41.13], [4.59, 4.62, 39.58], [1.54, 1.65, 39.58], [3.06, 0.17, 38.04], [0.02, 3.14, 38.04], [1.54, 4.62, 36.49], [4.59, 1.65, 36.49], [0.02, 6.11, 34.95], [3.06, 3.14, 34.95], [4.59, 4.62, 33.4], [1.54, 1.65, 33.4], [3.06, 0.17, 31.86], [0.02, 3.14, 31.86], [1.57, 4.55, 30.31], [4.62, 1.63, 30.28], [0.13, 0.36, 28.67], [3.11, 3.1, 28.76], [4.41, 4.78, 27.2], [1.81, 1.55, 26.96], [0.38, 3.62, 26.29]], "relaxed_positions_A": [[0.98, 6.69, 6.92], [1.13, 8.36, 7.51], [1.17, 10.13, 7.9], [5.94, 5.59, 8.16], [3.04, 11.12, 8.24], [3.96, 6.24, 8.51], [4.91, 0.3, 8.54], [3.88, 7.96, 8.95], [4.95, 2.0, 9.09], [5.04, 3.78, 9.44], [4.03, 9.69, 9.47], [3.1, 4.87, 9.9], [6.09, 10.68, 9.67], [1.0, 5.67, 10.06], [2.05, 11.66, 10.09], [1.04, 7.43, 10.57], [2.1, 1.5, 10.64], [2.07, 3.24, 11.13], [1.02, 9.15, 11.15], [0.02, 4.12, 11.43], [3.04, 10.12, 11.48], [4.11, 5.16, 11.8], [5.08, 11.09, 11.76], [4.09, 6.89, 12.33], [5.07, 0.94, 12.29], [5.08, 2.67, 12.83], [4.06, 8.61, 12.83], [3.05, 3.65, 13.14], [6.09, 9.59, 13.14], [1.02, 4.63, 13.44], [2.03, 10.57, 13.44], [1.02, 6.36, 13.98], [2.03, 0.42, 13.98], [2.03, 2.15, 14.51], [1.02, 8.09, 14.51], [6.09, 3.13, 14.82], [3.05, 9.07, 14.82], [4.06, 4.11, 15.12], [5.08, 10.05, 15.12], [4.06, 5.84, 15.66], [5.08, 11.78, 15.66], [5.08, 1.63, 16.19], [4.06, 7.57, 16.19], [3.05, 2.61, 16.5], [6.09, 8.55, 16.5], [1.02, 3.58, 16.8], [2.03, 9.52, 16.8], [1.02, 5.32, 17.34], [2.03, 11.26, 17.34], [2.03, 1.11, 17.87], [1.02, 7.05, 17.87], [6.09, 2.08, 18.18], [3.05, 8.02, 18.18], [4.06, 3.06, 18.48], [5.08, 9.0, 18.48], [4.06, 4.79, 19.02], [5.08, 10.73, 19.02], [5.08, 0.59, 19.55], [4.06, 6.53, 19.55], [3.05, 1.56, 19.86], [6.09, 7.5, 19.86], [1.01, 2.58, 20.14], [2.05, 8.4, 20.22], [1.0, 4.25, 20.78], [1.98, 10.16, 20.66], [1.93, 0.03, 21.13], [0.98, 5.96, 21.34], [6.05, 1.05, 21.52], [3.05, 6.86, 21.54], [3.97, 2.06, 21.94], [5.07, 7.79, 21.86], [3.98, 3.75, 22.57], [4.91, 9.58, 21.99], [4.76, 11.32, 22.02], [4.07, 5.45, 23.21], [3.04, 0.25, 23.1], [6.1, 6.46, 23.32], [1.0, 1.57, 23.52], [2.02, 7.43, 23.54], [1.15, 3.32, 23.94], [1.85, 9.18, 23.95], [1.59, 10.87, 24.34], [1.21, 4.96, 24.79], [0.22, 0.28, 25.15], [3.11, 6.26, 25.03], [4.89, 7.71, 24.96], [4.48, 9.59, 24.52], [4.43, 11.48, 24.64], [3.23, 6.15, 49.31], [1.45, 10.34, 49.17], [5.0, 7.9, 49.17], [0.18, 6.14, 47.56], [3.22, 9.11, 47.54], [4.75, 10.6, 45.99], [1.71, 7.61, 45.99], [3.23, 0.2, 44.45], [0.18, 9.11, 44.45], [1.7, 10.59, 42.91], [4.75, 7.62, 42.91], [0.18, 0.2, 41.37], [3.23, 9.11, 41.37], [4.75, 10.59, 39.82], [1.7, 7.62, 39.82], [3.23, 6.14, 38.28], [0.18, 9.11, 38.28], [1.7, 10.59, 36.73], [4.75, 7.62, 36.73], [0.18, 0.2, 35.19], [3.23, 9.11, 35.19], [4.75, 10.59, 33.64], [1.7, 7.62, 33.64], [3.23, 6.14, 32.1], [0.18, 9.11, 32.1], [1.7, 10.61, 30.57], [4.74, 7.63, 30.58], [6.26, 6.14, 29.07], [3.23, 9.13, 29.04], [4.58, 10.76, 27.49], [1.86, 7.42, 27.49], [5.99, 8.76, 26.56], [3.23, 0.21, 49.31], [1.45, 4.4, 49.17], [5.0, 1.96, 49.17], [0.18, 0.2, 47.56], [3.22, 3.17, 47.54], [4.75, 4.66, 45.99], [1.71, 1.67, 45.99], [3.23, 6.14, 44.45], [0.18, 3.17, 44.45], [1.7, 4.65, 42.91], [4.75, 1.68, 42.91], [0.18, 6.14, 41.37], [3.23, 3.17, 41.37], [4.75, 4.65, 39.82], [1.7, 1.68, 39.82], [3.23, 0.2, 38.28], [0.18, 3.17, 38.28], [1.7, 4.65, 36.73], [4.75, 1.68, 36.73], [0.18, 6.14, 35.19], [3.23, 3.17, 35.19], [4.75, 4.65, 33.64], [1.7, 1.68, 33.64], [3.23, 0.2, 32.1], [0.18, 3.17, 32.1], [1.72, 4.62, 30.55], [4.76, 1.69, 30.54], [0.22, 0.22, 28.99], [3.27, 3.17, 28.97], [4.51, 4.93, 27.4], [1.86, 1.63, 27.3], [0.47, 3.72, 26.5]], "largest_force_eV_per_A": 0.033}, "notes_on_the_results": {"warnings": ["Alone, the slab of YCuO₂ has states deep in its gap, as a face that isn't fully reconstructed does. Its bare levels, the dipole and the work may therefore be far from a real surface's, and so may the line-up where the crystals hardly bond.", "InAs's bare levels, and so the dipole, are those of its partly filled plane, and may be far from a real surface's. So may the line-up, where the crystals hardly bond.", "r²SCAN all but closes InAs's gap, so its edges are less sure.", "The joined cell has rearranged, moving an atom of O in YCuO₂ by 2.1 Å, and another search could end elsewhere.", "Alone, the slab of YCuO₂ has rearranged, moving an atom of O by 1.7 Å. Its bare levels are that slab's, and the work is measured against it.", "Alone, the slab of InAs has rearranged, moving an atom of In by 1.2 Å. Its bare levels are that slab's, and the work is measured against it."]}, "run_times": ["structure search with the learned potential PET-MAD and D3 (152 atoms): 449 s on 16 vCPUs (AMD EPYC).", "r²SCAN+rVV10 potentials and edges of a bulk crystal in our DFT code, 2 runs (2 to 8 atoms): 4 to 6 s each on 16 vCPUs (AMD EPYC).", "HSE06 band edges of a bulk crystal in our DFT code, 2 runs (2 to 8 atoms): 6 to 12 s each on 16 vCPUs (AMD EPYC).", "r²SCAN+rVV10 relaxation of a slab in our DFT code, 5 runs (64 to 152 atoms): 109 to 2,210 s each on 16 vCPUs (Intel Xeon).", "r²SCAN+rVV10 single point of a slab in our DFT code, 5 runs (64 to 152 atoms): 51 to 207 s each on 16 vCPUs (Intel Xeon)."]}